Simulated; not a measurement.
{"title": "Diffusion of Mo through ZrB₂, as an interstitial", "series": ["Guests in ZrB₂, between the sites", "Mo in conducting borides, oxides and phosphides, between the sites"], "method": "Plane-wave PAW DFT in our DFT code, in a neutral periodic cell of the ideal crystal, of fixed size, at 0 K, with no zero-point energy or spin–orbit coupling. The learned potential PET-OMat-S 1.0 proposed starting structures, and gives none of the values. r²SCAN relaxed them with quicker settings: a 2×2×2 k-mesh, a smearing of 0.2 eV, coarser grids, larger cores for a host's late metals, and plane waves that fade out around 390 eV. r²SCAN's energies are single points at those structures, on a 5×5×5 mesh (interpolated from a coarser one) with that cutoff at 450 eV and a search for lower electronic and magnetic states, and are extrapolated from a smearing of 0.1 eV to none. PBEsol, RPBE and optB86b-vdW gave single points on the coarse mesh, with spin only where r²SCAN has moments and with those structures stretched to each one's own lattice, and take r²SCAN's correction for the mesh. HSE06 did likewise at r²SCAN's lattice, for r²SCAN's lowest form and highest saddle alone, though a hybrid on so coarse a mesh is unreliable in a conductor.", "search": "The potential found 18 forms and tried 110 paths between them. r²SCAN then made 28 relaxations, screened the saddles that could matter by single points, and made 23 climbing-image elastic bands, from bent starts. No saddle's vibrations were calculated. The search lets the guest push out a host atom that stays near, but adds no other defect to the ideal crystal. This is diffusion through the perfect lattice, while in a real film grain boundaries are often much faster.", "definitions": "The migration barrier is the highest saddle of the lowest path found on which the guest can travel without end, over the defect's lowest form. The highest saddle over the guest's own element is the solution energy plus the barrier. The guest comes from body-centred cubic Mo. A relaxation volume is by how much the defect would swell the crystal at a fixed shape (which the bulk modulus also assumes), and directions are on the conventional cell's three axes.", "known_errors": "Interstitials' barriers in compounds haven't been checked against measurements. In tests, a final mesh 1.6 times as dense moved 9 barriers by 0.01 eV on average (0.4% of their size, and 0.03 eV at most), and 21 vacancies' formation energies by 0.03 eV on average (1.4% of their size, and 0.13 eV at most). Cells of twice the size moved 14 barriers by 0.09 eV on average (3.0% of their size, and 0.39 eV at most), and 12 vacancies' formation energies by 0.07 eV on average (2.3% of their size, and 0.29 eV at most). VASP in our DFT code's place moved 7 barriers by 0.01 eV on average (0.3% of their size, and 0.02 eV at most), and 4 vacancies' formation energies by 0.01 eV on average (0.3% of their size, and 0.02 eV at most). The search can miss a lower path or form. Of 53 routes that a test searched again, twice as hard and with other potentials, 4 ended with a saddle or a resting form over 0.1 eV lower, and 2 with one that much higher, by up to 23% of the barrier. ", "host": {"name": "ZrB₂", "structure": "AlB₂ type", "space_group": "P6/mmm (191)", "r²SCAN lattice constants, Å": [3.168, 3.168, 3.551], "r²SCAN bulk modulus, GPa": 243, "supercell": "192 sites, at least 12.67 Å from their images", "formation energy, eV per atom": {"r²SCAN": -1.07, "PBEsol": -1.08, "RPBE": -1.0, "optB86b-vdW": -1.05}, "r²SCAN mean Bader charges, e": {"Zr": 1.65, "B": -0.83}, "r²SCAN chemical potentials, in eV from the pure elements'": {"Zr-rich": {"Zr": 0.0, "B": -1.6}, "B-rich": {"Zr": -3.2, "B": 0.0}}}, "values": {"migration barrier, eV": {"r²SCAN": 1.71, "PBEsol": 1.54, "RPBE": 1.73, "optB86b-vdW": 1.65, "HSE06": 1.72}, "solution energy, eV": {"r²SCAN": 12.11, "PBEsol": 12.23, "RPBE": 11.66, "optB86b-vdW": 11.94}, "highest saddle over the guest's own element, eV": {"r²SCAN": 13.83, "PBEsol": 13.77, "RPBE": 13.39, "optB86b-vdW": 13.59}, "directions": "That barrier is for travel within the (0 0 1) plane or any equivalent.", "migration barrier in all three dimensions, eV": {"r²SCAN": 1.82, "PBEsol": 1.56, "RPBE": 1.83, "optB86b-vdW": 1.68}, "with the guest never resting on a host atom's site": {"lowest such form over the lowest of all, eV": {"r²SCAN": 0.75, "PBEsol": 0.75, "RPBE": 0.84, "optB86b-vdW": 0.83}, "migration barrier from that form, eV": {"r²SCAN": 0.96, "PBEsol": 0.81, "RPBE": 0.89, "optB86b-vdW": 0.82}}, "agreement": "r²SCAN, PBEsol, RPBE and optB86b-vdW put the migration barrier from 1.54 to 1.73 eV, a spread of 11% of r²SCAN's value."}, "rates": {"about": "Each is log₁₀ of a rate in s⁻¹, as ν exp(−E/kT) with that functional's energy. ν is 5.1 THz, the frequency in a sine-shaped well of the limiting hop's r²SCAN height, length and mass. That leaves out the entropy and the number of equivalent hops, which can add two or more decades, and an error of 0.1 eV is 0.75 decades at 400 °C.", "one interstitial's passages over the highest saddle": {"100 °C": {"r²SCAN": -10.4, "PBEsol": -8.1, "RPBE": -10.7, "optB86b-vdW": -9.6}, "400 °C": {"r²SCAN": -0.1, "PBEsol": 1.2, "RPBE": -0.2, "optB86b-vdW": 0.4}, "800 °C": {"r²SCAN": 4.7, "PBEsol": 5.5, "RPBE": 4.6, "optB86b-vdW": 5.0}}}, "the lowest form, in r²SCAN": {"form": "The guest is on a site of B, 0.46 Å from its centre. Empty or shared site: B (2.8 Å from the guest). An atom of B (2.2 Å from the guest) lies off the sites, 1.52 Å from an atom of B. An atom of B (3.2 Å from the guest) lies off the sites, 1.52 Å from an atom of B.", "guest's nearest atoms' distances, Å": {"B": [1.98, 2.21, 2.22, 2.23], "Zr": [2.51]}, "guest's moment, μB": 0.0, "relaxation volume, Å³": 30.1, "atoms around the guest (x y z from it, Å)": "B -1.62 -1.01 -0.55; B 2.08 -0.74 -0.13; B 0.36 2.19 -0.15; B -0.57 -2.15 0.18; Zr -1.23 1.28 1.77; Zr 0.61 -1.64 1.90; Zr -1.26 1.16 -2.04; Zr 0.37 -1.66 -2.05; Zr 2.00 1.17 1.63; B -2.82 0.23 -0.21; Zr 1.94 1.13 -1.92; B -1.84 -2.62 -0.50; B -1.23 3.01 -0.17; B 2.08 -2.56 -0.14; B -2.79 2.06 -0.17; B 0.54 -3.44 -0.11; B 0.40 0.26 3.45"}, "the highest saddle, in r²SCAN": {"on a hop in which": "the guest moves 1.41 Å", "guest's nearest atoms' distances, Å": {"B": [1.89, 1.89, 2.35, 2.35], "Zr": [2.12]}, "guest's Bader charge, e": -0.23, "guest's Bader volume, Å³": 13.9, "guest's moment, μB": 0.0, "relaxation volume, Å³": 27.9, "atoms around the guest (x y z from it, Å)": "B -0.52 -1.41 -1.14; B -0.53 1.42 -1.14; Zr 1.51 0.00 1.49; B 1.14 -1.89 -0.80; B 1.14 1.90 -0.80; Zr -2.22 0.01 1.17; Zr 1.13 0.00 -2.58; B -2.10 -1.92 -0.76; B -2.10 1.93 -0.76; B 2.71 0.91 -0.72; B 2.72 -0.91 -0.72; Zr -0.45 -2.75 1.06; Zr -0.45 2.76 1.06; B -0.42 -0.91 2.88; B -0.43 0.92 2.88; Zr -2.01 0.00 -2.49"}, "path": {"about": "Energies here are r²SCAN's with the quicker settings, over form A, which is the lowest with the final ones. These hops can be repeated without end, and each round advances the guest by 3.17 Å along [1 1 0] on average.", "forms": {"A": {"energy, eV": 0.0, "form": "The guest is on a site of B, 0.46 Å from its centre. Empty or shared site: B (2.8 Å from the guest). An atom of B (2.2 Å from the guest) lies off the sites, 1.52 Å from an atom of B. An atom of B (3.2 Å from the guest) lies off the sites, 1.52 Å from an atom of B."}, "B": {"energy, eV": 0.74, "form": "The guest lies off the sites, 1.09 Å from the nearest. Empty or shared site: Zr (1.1 Å from the guest). An atom of Zr lies off the sites, 2.03 Å from the guest."}, "C": {"energy, eV": 0.82, "form": "The guest lies off the sites, 1.16 Å from the nearest. Empty or shared site: B (1.2 Å from the guest). An atom of B (1.9 Å from the guest) lies off the sites, 1.5 Å from an atom of B."}, "D": {"energy, eV": 1.09, "form": "The guest lies off the sites, 1.29 Å from the nearest."}}, "hops": [{"from": "B", "to": "C", "in which": "the guest moves 0.96 Å", "top, eV": 1.08}, {"from": "C", "to": "D", "in which": "the guest moves 1.41 Å", "top, eV": 1.76}, {"from": "D", "to": "C", "in which": "the guest moves 1.41 Å", "top, eV": 1.76}, {"from": "C", "to": "B", "in which": "the guest moves 0.96 Å", "top, eV": 1.08}]}, "run_times": ["r²SCAN relaxation of the perfect supercell, in our DFT code (192 atoms): 78 s on 16 vCPUs (AMD EPYC).", "r²SCAN single points at the full cutoff, on the fine mesh with a search for lower electronic states, and on the coarse mesh, in our DFT code, 5 runs (192 to 193 atoms): 702 to 1,411 s each on 16 vCPUs (AMD EPYC, Intel Xeon).", "single points in PBEsol, RPBE, optB86b-vdW, in our DFT code, 2 runs (192 to 193 atoms): 159 to 1,114 s each on 8 vCPUs (AMD EPYC, Intel Xeon).", "relaxations of a reference crystal or molecule in each functional, in our DFT code, 8 runs (1 to 36 atoms): 5 to 37 s each on 8 vCPUs (AMD EPYC).", "a search for forms and paths with the learned potential PET-OMat-S 1.0, which only proposes structures (193 atoms): 6,069 s on 8 vCPUs (AMD EPYC).", "a stretch of the search for the lowest path, which is many r²SCAN relaxations and elastic bands, in our DFT code, 9 runs (193 atoms): 3 to 3,359 s each on 16 vCPUs (AMD EPYC, Intel Xeon).", "r²SCAN single points at the full cutoff, on the fine mesh with a search for lower electronic states, and on the coarse mesh, in our DFT code (193 atoms): 1,231 s on 32 vCPUs (AMD EPYC 9755).", "single points in HSE06, in our DFT code (193 atoms): 2,669 s on 32 vCPUs (AMD EPYC 9755)."]}